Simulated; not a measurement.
{"formula": "Sr6Sn5N2", "space_group": "Pmmn", "property": "orbital make-up of the electronic states", "method": {"name": "r²SCAN, with Löwdin's projections of the states", "program": "our DFT code", "known_error": "In our tests on 61 crystals, our DFT code and VASP agreed within 0.05 eV on a centre and 1 point on a share nine times in ten, but another choice of orbitals often changes a share by 10 to 60% of itself, and typically moves a centre by 0.1 eV, or by 0.3 for an early metal's d and 0.7 for a metal's p."}, "notes": ["Our DFT code projects the states on free atoms' orbitals, made orthogonal by Löwdin's method, and our own script averages over energy, so counts and shares are approximate.", "A shell's centre is the mean energy of the middle 80% of its filled states, over all its element's atoms, and its marks are the means around their 10% and 90% points. Its count includes its share of the bonds, so a formally empty shell has one too.", "What a shell has below the lowest energy that is counted, as in the 2s bands of N, O and F, is left out, so its count can be short.", "Energies are from the Fermi level, and states are counted down to −12 eV, or −17 for Sn 5s. A shell may have gaps between its marks, so its centre is a mean and needn't be a level. Weight in a distant band can pull a mark far out, and the centre too.", "Densities of states are of both spins, and are converged to about 5%, except beside narrow peaks and in dips. Those at the Fermi level are averaged over about 0.1 eV, so beside a steep edge they take in its tail.", "The rest of the states lies in shells that aren't named, such as most elements' outer s, or in no orbital, as between the atoms. Most metals' empty p shells aren't projected on, so their neighbours' counts and shares take in part of that weight.", "The empty d shell of Sr is projected on for the shares, and not for the counts.", "The d shell of Sr is wide enough to take in part of the neighbours' states, so its weight at the Fermi level can be too high.", "These states are calculated without spin–orbit coupling, which would split Sn 5p."], "structure": {"origin_choice": 2, "cell": {"a": 4.288, "b": 18.9, "c": 9.549}, "sites": [["Sr", "2a", 0.25, 0.25, 0.2362], ["Sr", "2b", 0.25, 0.75, 0.1653], ["Sr", "4e", 0.25, 0.0679, 0.8813], ["Sr", "4e", 0.25, 0.612, 0.4485], ["Sn", "2a", 0.25, 0.25, 0.5733], ["Sn", "4e", 0.25, 0.053, 0.2756], ["Sn", "4e", 0.25, 0.6228, 0.8653], ["N", "4e", 0.25, 0.1642, 0.7134]], "relaxed_in": "r²SCAN", "starting_structure": "a guess, made by putting other elements into another crystal's structure, and relaxing or resizing it with learned potentials"}, "values": {"filled_shells": {"Sn 5s": {"electrons_per_atom": 1.5, "centre_eV": -7.14, "lower_mark_eV": -9.3, "upper_mark_eV": -4.1}, "Sn 5p": {"electrons_per_atom": 3.2, "centre_eV": -2.01, "lower_mark_eV": -4.8, "upper_mark_eV": -0.7}, "N 2p": {"electrons_per_atom": 4.6, "centre_eV": -2.44, "lower_mark_eV": -4.0, "upper_mark_eV": -1.4}}, "states_at_the_fermi_level_per_eV_per_atom": 0.13, "mean_states_per_eV_per_atom_in_ranges_from_the_fermi_level": {"−1.5 to 0 eV": 0.43, "−0.3 to 0 eV": 0.14, "0 to 0.3 eV": 0.15, "0 to 1.5 eV": 0.34}, "shares_at_the_fermi_level_percent": {"Sn 5p": 47, "Sr 4d": 41, "N 2p": 7, "Sn 5s": 1, "the rest": 4}, "states_at_the_fermi_level_per_eV_per_atom_of_its_element": {"Sr 4d": 0.11, "Sn 5s": 0.003, "Sn 5p": 0.16, "N 2p": 0.059}}, "ground_state": {"method": "r²SCAN", "program": "our DFT code", "energy_above_hull_meV_per_atom": 29, "magnetic_order": "none"}, "notes_on_the_results": {"notes": ["Within 1.5 eV of the Fermi level the density of states, per eV and atom and averaged over about 0.1 eV, is highest (0.80) at the lower end of that range. Within 1.5 eV of the Fermi level it is lowest (0.13) at the Fermi level."]}, "run_times": {"this_property": ["Our DFT code, r²SCAN single point with density of states, 2 runs (26 atoms, 96 k-points, 420-point k-mesh for the density of states): 76 s to 3.7 min each on 16 vCPUs.", "Of these, the runs added for the analysis of the shells (methods run: r²SCAN) used 20 vCPU-minutes.", "Of these, the runs added for the analysis of the Fermi level (methods run: r²SCAN) used 59 vCPU-minutes.", "A calculation may also rest on runs that weren't added for it."]}}